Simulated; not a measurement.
{"property": "how strain changes a point defect's energies", "host": "zircon-type HfSiO4", "formula": "HfSiO4", "defect": "a vacancy of Hf paired with a vacancy of O", "symbol": "v_Hf–v_O", "method": "Plane-wave PAW DFT, in a supercell of 180 sites with one k-point away from Γ, Gaussian smearing of 0.01 eV and no symmetry, at 0 K and without vibrations, dispersion or spin–orbit coupling. Each charge starts from its own lowest site, structure and spin, which a search of many sites, rebonded shapes and random moves had found in r²SCAN and HSE06, without strain and with an older build. HSE06 relaxed the atoms to 0.005 eV/Å without strain, and to 0.01 at each strain of the series. DD-r²SCAN and r²SCAN each moved the atoms again, without strain. Each method has its own lattice and elastic constants, and its cutoff's middle is 510 eV in HSE06, 570 eV in DD-r²SCAN and 570 eV in r²SCAN. DD-r²SCAN is a dielectric-dependent global hybrid on r²SCAN, whose 26.9% of exact exchange is the inverse of r²SCAN's optical permittivity. Each relaxed cell was searched for lower electronic states, with an open shell's net spin held. A strained one starts from the unstrained structure and magnetic order, so another form may come lower under strain. Dipoles come from the stress less the perfect supercell's, averaged over the defect's own symmetry. Charged formation energies have Kumagai and Oba's correction, with r²SCAN's static permittivity and its slope in the strain. Their dipoles take the band edge's own slope, in place of the program's estimated offset.", "known_error": "Against measurements, and as a share of their mean size, HSE06 missed the volumes of 12 dopants in Si, Ge, GaAs and diamond by 20% on average, the pressure shifts of 16 levels in Si, Ge, GaAs and InP by 19%, and the traceless dipoles of 6 defects in Si and diamond by 26%, with every clear sign right. Most of those levels' shifts are largely the band's own. No other host was checked, and so no oxide or nitride.", "definitions": "Strain and stress are positive in tension. The conventional cell's a lies along x and its b in the plane of x and y, and tensors are listed as xx, yy, zz, yz, xz and xy. The elastic dipole is minus the formation energy's slope in the strain, with the atoms' chemical potentials fixed. The relaxation volume is that energy's slope in the pressure, where 1 Å³ is 6.24 meV/GPa. It's the crystal's change of volume at a fixed number of sites. An atom's listed neighbours are only its nearest, and may leave out bonds that are over about a tenth longer. So these volumes and the series leave out the new site that a vacancy's atom may take elsewhere, which its formation volume and enthalpy would include. A charged defect's values depend on where its electrons go, and have the Fermi level tied to the valence band's top unless they name the conduction band. Where a strain splits either edge, dipoles and slopes take its mean, while the series takes the highest valence state and the lowest conduction one. Under biaxial strain the crystal is a film on the named plane with a free face, and under uniaxial stress a bar along the named direction with free sides, both by linear elasticity. Slopes are for the printed orientation under each equivalent plane or direction. The series takes at each sign the one that lowers the energy most, as if the defect could turn. Each charge is oriented and turned by itself, so the difference of two charges' printed slopes needn't be a level's. The values hold only for the printed form and its copies under the host's symmetry. Any form on an unlike site or along an unlike bond wasn't strained, though it can lie close in energy and have slopes of the other sign.", "notes": ["By the search it can also take the charge -4, +2 and +3, at which it wasn't strained.", "All the methods share a supercell and k-point that needn't have the host's symmetry. Where an unpaired electron has nearly equal orbitals to choose from, that can pick one or turn the dipole."], "host_crystal": {"space_group": "I4_1/amd", "a_b_c_Å": {"HSE06": [6.591, 6.591, 5.958], "DD-r²SCAN": [6.552, 6.552, 5.937], "r²SCAN": [6.581, 6.581, 5.971]}, "volume_per_atom_Å3": {"HSE06": 10.78, "DD-r²SCAN": 10.62, "r²SCAN": 10.78}, "bulk_modulus_GPa": {"HSE06": 231, "DD-r²SCAN": 248, "r²SCAN": 235}, "elastic_constants_in_HSE06_GPa": {"C11": 438, "C12": 66, "C13": 155, "C33": 507, "C44": 116, "C66": 53}, "band_gap_eV": {"HSE06": 7.24, "DD-r²SCAN": 8.67, "r²SCAN": 5.99}, "gap_under_pressure_meV_per_GPa": {"HSE06": 24.6, "DD-r²SCAN": 24.3, "r²SCAN": 24.8}, "dipole_to_add_per_unit_charge_for_the_conduction_band_in_HSE06_eV": [5.8, 5.8, 5.3, 0.0, 0.0, 0.0]}, "states": [{"charge": 0, "net_spin_μB": 0, "structure_in_HSE06": {"point_group_within_0.1_Å": "1", "in_words": "A site of O, which in the perfect crystal has 3 neighbours at a mean 2.00 Å, is empty, with 1 Hf at 2.38 Å and 1 Si at 2.49 Å from its middle. A site of Hf, which in the perfect crystal has 8 neighbours at a mean 2.19 Å, is empty, with 1 O at 1.89 Å, 3 O at 2.19 to 2.23 Å and 3 O at 2.42 to 2.51 Å from its middle. The host's other largest moves are Si by 0.87 Å, O by 0.86 Å, O by 0.75 Å and O by 0.65 Å.", "nearest_atoms_Å": ["O 1.56 1.43 1.20", "O -2.16 1.01 0.59", "O -0.01 3.25 -0.12", "O 0.62 2.06 2.10", "Hf -0.01 -2.36 1.78", "O 1.34 1.02 -1.81", "Si -0.01 -2.95 -1.80", "O -0.03 -0.43 2.23", "O -1.32 1.01 -1.92", "O 0.00 -4.06 -3.15"]}, "elastic_dipole_eV": {"HSE06": [-3.3, 17.7, 15.3, -5.5, 0.5, 2.6], "DD-r²SCAN": [-4.9, 16.6, 14.2, -5.8, 0.8, 2.7], "r²SCAN": [-4.5, 15.6, 13.2, -5.5, 0.6, 2.6]}, "relaxation_volume_Å3": {"HSE06": 6.2, "DD-r²SCAN": 5.0, "r²SCAN": 5.0}, "slopes_of_the_formation_energy": {"meV_per_%_of_biaxial_strain": {"(0 0 1)": {"HSE06": -50, "DD-r²SCAN": -30, "r²SCAN": -28}}, "meV_per_%_of_strain_under_uniaxial_stress": {"[1 0 0]": {"HSE06": 86, "DD-r²SCAN": 99, "r²SCAN": 92}, "[0 1 0]": {"HSE06": -134, "DD-r²SCAN": -127, "r²SCAN": -119}}}}, {"charge": -2, "net_spin_μB": 0, "structure_in_HSE06": {"point_group_within_0.1_Å": "m", "in_words": "A site of O, which in the perfect crystal has 3 neighbours at a mean 2.00 Å, is empty, with 1 Hf at 2.34 Å and 1 Si at 2.47 Å from its middle. A site of Hf, which in the perfect crystal has 8 neighbours at a mean 2.19 Å, is empty, with 3 O at 2.21 to 2.22 Å and 4 O at 2.42 to 2.53 Å from its middle. The host's other largest moves are Si by 0.85 Å and O by 0.76 Å.", "nearest_atoms_Å": ["O -2.18 0.97 0.57", "O 2.19 1.02 0.58", "O 0.02 3.23 -0.17", "Hf 0.00 -2.24 1.81", "O -0.01 -0.32 2.22", "Si 0.00 -2.94 -1.79", "O -0.04 2.38 2.36", "O 1.34 1.02 -1.94", "O -1.33 1.02 -1.94", "O -0.01 -4.05 -3.14"]}, "elastic_dipole_eV": {"HSE06": [8.5, 15.4, 22.0, -5.6, 0.0, 0.0], "DD-r²SCAN": [8.0, 15.0, 21.5, -6.0, 0.0, 0.0], "r²SCAN": [7.6, 14.2, 20.2, -5.6, 0.0, 0.0]}, "relaxation_volume_Å3": {"HSE06": 9.8, "DD-r²SCAN": 8.9, "r²SCAN": 8.9}, "slopes_of_the_formation_energy": {"meV_per_%_of_biaxial_strain": {"(0 0 1)": {"HSE06": -105, "DD-r²SCAN": -99, "r²SCAN": -92}}, "meV_per_%_of_strain_under_uniaxial_stress": {"[1 0 0]": {"HSE06": -14, "DD-r²SCAN": -10, "r²SCAN": -9}, "[0 1 0]": {"HSE06": -86, "DD-r²SCAN": -84, "r²SCAN": -78}}}}, {"charge": -3, "net_spin_μB": 1, "structure_in_HSE06": {"point_group_within_0.04_Å": "m", "in_words": "A site of Hf, which in the perfect crystal has 8 neighbours at a mean 2.19 Å, is empty, with 3 O at 2.22 Å and 4 O at 2.43 to 2.52 Å from its middle. A site of O, which in the perfect crystal has 3 neighbours at a mean 2.00 Å, is empty, with 1 Si at 1.59 Å and 1 Hf at 2.33 Å from its middle. The largest moments, in μB, are 0.55 on Si.", "nearest_atoms_Å": ["Si 2.21 0.00 1.30", "O -3.23 0.00 0.17", "O -1.02 2.19 -0.58", "O -1.01 -2.19 -0.59", "Hf 2.24 0.00 -1.79", "O 0.32 0.00 -2.23", "O -0.98 -1.33 1.92", "O -0.98 1.33 1.92", "O -2.36 0.00 -2.35"]}, "elastic_dipole_eV": {"HSE06": [9.9, 12.3, 19.7, 0.0, -3.7, 0.0], "DD-r²SCAN": [9.4, 11.7, 19.5, 0.0, -3.8, 0.0], "r²SCAN": [9.0, 11.3, 18.5, 0.0, -3.7, 0.0]}, "relaxation_volume_Å3": {"HSE06": 9.0, "DD-r²SCAN": 8.1, "r²SCAN": 8.2}, "relaxation_volume_with_the_Fermi_level_at_the_conduction_band_Å3": {"HSE06": -2.9, "DD-r²SCAN": -3.5, "r²SCAN": -3.7}, "slopes_of_the_formation_energy": {"meV_per_%_of_biaxial_strain": {"(0 0 1)": {"HSE06": -101, "DD-r²SCAN": -92, "r²SCAN": -88}}, "meV_per_%_of_strain_under_uniaxial_stress": {"[1 0 0]": {"HSE06": -36, "DD-r²SCAN": -32, "r²SCAN": -30}, "[0 1 0]": {"HSE06": -61, "DD-r²SCAN": -56, "r²SCAN": -54}}}}], "levels": [{"transition": "(0/-2)", "above_the_valence_band_eV": {"HSE06": 1.73, "DD-r²SCAN": 2.38, "r²SCAN": 0.79}, "growth_of_its_distance_from_the_valence_band_meV_per_GPa": {"HSE06": 11, "DD-r²SCAN": 12, "r²SCAN": 12}, "growth_of_its_distance_from_the_conduction_band_meV_per_GPa": {"HSE06": 13, "DD-r²SCAN": 12, "r²SCAN": 13}}, {"transition": "(-2/-3)", "above_the_valence_band_eV": {"HSE06": 4.79, "DD-r²SCAN": 5.42, "r²SCAN": 3.76}, "growth_of_its_distance_from_the_valence_band_meV_per_GPa": {"HSE06": -5, "DD-r²SCAN": -5, "r²SCAN": -4}, "growth_of_its_distance_from_the_conduction_band_meV_per_GPa": {"HSE06": 30, "DD-r²SCAN": 29, "r²SCAN": 29}}], "agreement_of_the_methods": "Each of the defect's volumes and slopes has 3 methods. Of the 18 that aren't close to zero, they agree on every sign, and their range is a median 12% of the largest size. They agree on the order of the charges' volumes. With r²SCAN in a supercell of 360 sites with its own shape and k-point, the relaxation volume of the charge 0 is 4.7 Å³ against 5.0, which differs by 2% of the host's volume per atom. Its dipole's components change by up to 0.7 eV and its principal values by 1.1, of at most 20.2. With r²SCAN in a supercell of 360 sites with its own shape and k-point, the relaxation volume of the charge -2 is 9.5 Å³ against 8.9, which differs by 5% of the host's volume per atom. Its dipole's components change by up to 1.3 eV and its principal values by 1.0, of at most 23.6. With r²SCAN in a supercell of 360 sites with its own shape and k-point, the relaxation volume of the charge -3 is 8.3 Å³ against 8.2, which differs by 1% of the host's volume per atom. Its dipole's components change by up to 0.4 eV and its principal values by 0.2, of at most 19.8.", "series_in_HSE06": {"hydrostatic_pressure": {"volume_change_%": [-1.5, 0.0, 1.5], "pressure_GPa": [3.61, 0.0, -3.33], "band_gap_eV": [7.323, 7.238, 7.152], "charge_0": {"change_in_formation_energy_meV": [105, 0, -164], "mean_distance_from_an_empty_site_of_O_to_its_neighbours_Å": [2.413, 2.434, 2.455], "mean_distance_from_an_empty_site_of_Hf_to_its_neighbours_Å": [2.26, 2.283, 2.307]}, "charge_-2": {"change_in_formation_energy_meV": [189, 0, -239], "mean_distance_from_an_empty_site_of_O_to_its_neighbours_Å": [2.384, 2.406, 2.428], "mean_distance_from_an_empty_site_of_Hf_to_its_neighbours_Å": [2.357, 2.381, 2.405]}, "charge_-3": {"change_in_formation_energy_meV": [170, 0, -219], "mean_distance_from_an_empty_site_of_Hf_to_its_neighbours_Å": [2.353, 2.377, 2.402], "mean_distance_from_an_empty_site_of_O_to_its_neighbours_Å": [1.943, 1.963, 1.983]}, "(0/-2)_above_the_valence_band_eV": [1.769, 1.727, 1.689], "(-2/-3)_above_the_valence_band_eV": [4.775, 4.794, 4.815]}, "biaxial_strain_on_(0 0 1)": {"strain_%": [-2.0, -1.0, 0.0, 1.0, 2.0], "stress_GPa": [-9.11, -4.33, 0.0, 3.88, 7.31], "volume_change_per_unit_strain": 1.39, "band_gap_eV": [7.374, 7.32, 7.238, 7.15, 7.062], "rise_of_the_valence_top_beyond_its_mean_slope_meV": [-2, 1, 0, 5, 11], "charge_0": {"change_in_formation_energy_meV": [-74, 8, 0, -91, -262], "mean_distance_from_an_empty_site_of_O_to_its_neighbours_Å": [2.415, 2.425, 2.434, 2.442, 2.449], "mean_distance_from_an_empty_site_of_Hf_to_its_neighbours_Å": [2.261, 2.273, 2.283, 2.294, 2.302]}, "charge_-2": {"change_in_formation_energy_meV": [59, 66, 0, -146, -349], "mean_distance_from_an_empty_site_of_O_to_its_neighbours_Å": [2.393, 2.4, 2.406, 2.409, 2.41], "mean_distance_from_an_empty_site_of_Hf_to_its_neighbours_Å": [2.352, 2.366, 2.381, 2.395, 2.408]}, "charge_-3": {"change_in_formation_energy_meV": [53, 59, 0, -145, -352], "mean_distance_from_an_empty_site_of_Hf_to_its_neighbours_Å": [2.346, 2.362, 2.377, 2.392, 2.407], "mean_distance_from_an_empty_site_of_O_to_its_neighbours_Å": [1.951, 1.958, 1.963, 1.967, 1.969]}, "(0/-2)_above_the_valence_band_eV": [1.793, 1.756, 1.727, 1.699, 1.683], "(-2/-3)_above_the_valence_band_eV": [4.788, 4.788, 4.794, 4.795, 4.792]}, "uniaxial_stress_along_[1 0 0]_unless_another_is_named": {"strain_%": [-1.0, 0.0, 1.0], "stress_GPa": [-4.05, 0.0, 3.74], "volume_change_per_unit_strain": 0.66, "band_gap_eV": [7.277, 7.238, 7.197], "charge_0": {"direction": ["[1 0 0]", null, "[0 1 0]"], "change_in_formation_energy_meV": [-106, 0, -157], "mean_distance_from_an_empty_site_of_O_to_its_neighbours_Å": [2.448, 2.434, 2.455], "mean_distance_from_an_empty_site_of_Hf_to_its_neighbours_Å": [2.278, 2.283, 2.288]}, "charge_-2": {"direction": ["[1 0 0]", null, "[0 1 0]"], "change_in_formation_energy_meV": [-6, 0, -108], "mean_distance_from_an_empty_site_of_O_to_its_neighbours_Å": [2.421, 2.406, 2.423], "mean_distance_from_an_empty_site_of_Hf_to_its_neighbours_Å": [2.371, 2.381, 2.385]}, "charge_-3": {"direction": ["[1 0 0]", null, "[0 1 0]"], "change_in_formation_energy_meV": [16, 0, -83], "mean_distance_from_an_empty_site_of_Hf_to_its_neighbours_Å": [2.373, 2.377, 2.387], "mean_distance_from_an_empty_site_of_O_to_its_neighbours_Å": [1.952, 1.963, 1.957]}, "(0/-2)_above_the_valence_band_eV": [1.777, 1.727, 1.751], "(-2/-3)_above_the_valence_band_eV": [4.816, 4.794, 4.819]}}, "run_times": ["HSE06 relaxation and search for lower states of the perfect supercell, in the DFT code (180 atoms): 38 s on one H200.", "HSE06 relaxation and search for lower states, in the DFT code, 3 runs (178 atoms): 35 to 43 s each on one H200.", "HSE06 relaxations and searches for lower states under strain of the perfect supercell, in the DFT code, 4 runs (180 atoms): 69 to 143 s each on one H200.", "HSE06 relaxations and searches for lower states under strain, in the DFT code, 3 runs (178 atoms): 201 to 316 s each on one H200.", "DD-r²SCAN relaxation and search for lower states of the perfect supercell, in the DFT code (180 atoms): 55 s on one H200.", "DD-r²SCAN relaxation and search for lower states, in the DFT code, 3 runs (178 atoms): 59 to 66 s each on one H200.", "r²SCAN relaxation and search for lower states of the perfect supercell, in the DFT code (180 atoms): 201 s on 16 vCPUs (AMD EPYC).", "r²SCAN relaxation and search for lower states, in the DFT code, 3 runs (178 atoms): 162 to 204 s each on 16 vCPUs (AMD EPYC).", "r²SCAN relaxation and search for lower states of the perfect supercell, in the DFT code (360 atoms): 576 s on 32 vCPUs (AMD EPYC).", "r²SCAN relaxation and search for lower states, in the DFT code, 3 runs (358 atoms): 590 to 724 s each on 32 vCPUs (AMD EPYC, Intel Xeon)."]}